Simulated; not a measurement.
{"material": "Immm Sr₂PdO₃(101) on P6₃/mmc WSe₂(0001)", "family": "junctions of semiconductors and insulators", "design": {"substrate": "WSe2", "film": "Sr2PdO3", "fit": 1}, "method": "One abrupt interface between two stoichiometric slabs in vacuum, at 0 K, with the film strained to the substrate. Indices are on the axes of each space group's standard setting. Each crystal was relaxed beforehand in r²SCAN+rVV10 in VASP. The learned potential PET-MAD ranked its faces and endings, and with D3 chose the arrangement, and but for magnetic metals and some other magnets set the film's thinning and inner displacements and each slab's far face, which DFT holds as they are. r²SCAN+rVV10 in our DFT code (PAW, 480 eV, dipole correction) relaxed up to 6 Å on each side of the interface, and the same atoms of each slab alone, for up to three pairs of endings. The values are those of the pair with the highest work of separation less the cost of its two cuts, which is the potential's less what the bare slabs gain in DFT. Band edges are those of the unstrained bulk crystals in HSE06, plus any spin–orbit shift from r²SCAN in VASP, lined up by the atoms' potentials in each slab's middle, and followed to the interface along any field there.", "check_against_measurements": {"summary": "The valence offsets were compared with published measurements on 103 pairs, whatever face was measured, and the conduction offsets on 40, many of them derived from measured gaps. They were 0.91 and 0.93 eV off (root mean square). Half of the valence offsets were within 0.38 eV, but 19 missed by over 1 eV, and the worst by 3.9 eV. Sorted afterwards, those with a face that is said to be made neutral by a partly filled plane, or with a warning of a field, did no better than predicting no change, and those with a gap of over 6 eV were about 1.2 eV off. The work and the dipole are unchecked. About a fifth of the library was added after this comparison: most of its magnets, ordered alloys and semimetals, every crystal of over 24 atoms, and those with Pr, Nd or a noble gas.", "properties": {"valence offset": {"bar": "missed, with a mean error in a change of 0.92 eV, against a bar of 0.35 and 1.76 for predicting no change", "least_change_taken_as_resolved": "0.95 eV"}, "conduction offset": {"bar": "missed, with a mean error in a change of 0.70 eV, against a bar of 0.35 and 1.42 for predicting no change", "least_change_taken_as_resolved": "0.95 eV"}}}, "known_limit": "Our DFT code often warns that a k-mesh, which is shifted off Γ, lacks the crystal's symmetry. For 107 bulk crystals with that warning, the HSE06 gaps were within 0.1 eV of VASP's. Its effect on the slabs is untested.", "warnings": ["Nothing tests how far the two crystals would react in time, or whether this interface could be grown. Other faces, endings or oxygen contents can give very different values."], "caution": "Some of these results are doubtful; see the notes after them.", "substrate": {"formula": "WSe2", "space_group": "P6_3/mmc", "lattice_lengths_A": [3.299, 3.299, 13.083], "face": "(0001)", "cells_in_the_ending": 1, "outer_planes_before_relaxing": "Se, W at 1.7 Å", "on_the_relaxed_bare_face": "each element's outermost atom lies at a depth of 0.0 Å for Se and 1.7 Å for W", "hse06_gap_eV": 1.42, "r2scan_rvv10_gap_without_spin_orbit_coupling_eV": 1.12, "spin_orbit_coupling_included": true, "bare_ionisation_energy_eV": 5.12, "bare_electron_affinity_eV": 3.7}, "film": {"formula": "Sr2PdO3", "space_group": "Immm", "lattice_lengths_A": [3.518, 3.992, 12.779], "face": "(101)", "cells_in_the_ending": 1, "outer_planes_before_relaxing": "Sr, O at 0.7 Å, PdO at 1.2 Å, O at 1.7 Å", "on_the_relaxed_bare_face": "each element's outermost atom lies at a depth of 0.0 Å for Sr, 0.2 Å for O and 1.0 Å for Pd", "note": "The lattice lengths are the unstrained crystal's, and the bare levels the strained film's.", "hse06_gap_eV": 2.03, "r2scan_rvv10_gap_without_spin_orbit_coupling_eV": 0.57, "spin_orbit_coupling_included": true, "bare_ionisation_energy_eV": 3.28, "bare_electron_affinity_eV": 1.25}, "fit": "3 cells of Sr₂PdO₃(101) on 8 of WSe₂(0001), with [13-1] along [5-4-10], in 75.4 Å² and 222 atoms; the film is strained by −0.4% and −4.6% in the plane and +2.6% along its normal", "values": {"valence_offset_eV": 0.14, "conduction_offset_eV": 0.76, "work_of_separation_J_per_m2": 0.47, "shortest_distance_across_A": 3.07, "interface_dipole_eV": -1.69, "alignment": "between types I and II, as the two valence edges are nearly level"}, "standard_errors": {"valence_offset_eV": 0.07, "conduction_offset_eV": 0.07, "interface_dipole_eV": 0.07}, "definitions": {"valence_offset_eV": "The film's valence edge less the substrate's.", "conduction_offset_eV": "The film's conduction edge less the substrate's.", "work_of_separation_J_per_m2": "The energy to part the interface into two relaxed slabs, with the film still strained.", "shortest_distance_across_A": "The shortest distance between an atom of the substrate and one of the film.", "interface_dipole_eV": "How far joining raises the film's levels against the substrate's, from where a common vacuum level puts them.", "standard_errors": "Rough allowances for tied endings, a field in a slab, charge in r²SCAN's bands or a semimetal's gap on the k-mesh. They aren't statistical, and leave out the method's own error."}, "search": ["the learned potential PET-MAD, with D3's dispersion, relaxed 32 placings, and has a work of separation of 0.70 J/m² for this one", "WSe₂ ends, before relaxing and in one cell of its face, in Se, W at 1.7 Å", "Sr₂PdO₃ ends, before relaxing and in one cell of its face, in Sr, O at 0.7 Å, PdO at 1.2 Å, O at 1.7 Å"], "other_endings": [], "bonding": "shortest distance across 3.07 Å (Sr–Se, the film's atom first); contacts within 1.17 times their covalent radii and 0.7 Å of both atoms' shortest: Sr–Se 9.3 per nm² at 3.07–3.58 Å", "structure": {"cell_A": [[-1.65, 8.572, 0.0], [-8.248, -2.857, 0.0], [0.0, 0.0, 64.0]], "symbols": "Se W Se Se W Se Se W Se Se W Se Se W Se Se W Se Se W Se Se W Se Se W Se Se W Se Se W Se Se W Se Se W Se Se W Se Se W Se Se W Se Se W Se Se W Se Se W Se Se W Se Se W Se Se W Se Se W Se Se W Se Se W Se Se W Se Se W Se Se W Se Se W Se Se W Se Se W Se Se W Se Sr O Pd O O Sr Sr O Pd O O Sr Sr O Pd O O Sr Sr O Pd O O Sr Sr O Pd O O Sr Sr O Pd O O Sr Sr O Pd O O Sr Sr O Pd O O Sr Sr O Pd O O Sr Sr O Pd O O Sr Sr O Pd O O Sr Sr O Pd O O Sr Sr O Pd O O Sr Sr O Pd O O Sr Sr O Pd O O Sr Sr O Pd O O Sr Sr O Pd O O Sr Sr O Pd O O Sr Sr O Pd O O Sr Sr O Pd O O Sr Sr O Pd O O Sr", "substrate_atoms": 96, "positions_from_the_learned_potential_A": [[-4.94, 0.95, 7.54], [-6.59, 1.9, 9.2], [-4.95, 0.95, 10.86], [-6.6, 1.9, 14.18], [-4.95, 0.95, 15.85], [-6.6, 1.9, 17.51], [-4.95, 0.95, 20.72], [-6.6, 1.9, 22.39], [-4.95, 0.95, 24.05], [-6.64, 1.94, 27.36], [-4.99, 0.99, 29.03], [-6.65, 1.94, 30.68], [-6.59, 3.8, 7.54], [-8.24, 4.76, 9.2], [-6.59, 3.8, 10.86], [-8.25, 4.76, 14.18], [-6.6, 3.81, 15.85], [-8.25, 4.76, 17.51], [-6.6, 3.81, 20.72], [-8.25, 4.76, 22.39], [-6.6, 3.81, 24.05], [-8.29, 4.79, 27.36], [-6.65, 3.85, 29.04], [-8.3, 4.78, 30.72], [-1.64, 0.95, 7.54], [-3.3, 1.9, 9.2], [-1.65, 0.95, 10.86], [-3.3, 1.9, 14.18], [-1.65, 0.95, 15.85], [-3.3, 1.9, 17.51], [-1.65, 0.95, 20.72], [-3.3, 1.9, 22.39], [-1.65, 0.95, 24.05], [-3.35, 1.92, 27.36], [-1.71, 0.98, 29.04], [-3.36, 1.93, 30.71], [-3.29, 3.8, 7.54], [-4.95, 4.76, 9.2], [-3.3, 3.8, 10.86], [-4.95, 4.76, 14.18], [-3.3, 3.81, 15.85], [-4.95, 4.76, 17.51], [-3.3, 3.81, 20.72], [-4.95, 4.76, 22.39], [-3.3, 3.81, 24.05], [-5.01, 4.79, 27.36], [-3.37, 3.81, 29.01], [-4.99, 4.78, 30.7], [-4.94, 6.66, 7.54], [-4.95, -0.96, 9.2], [-4.95, 6.66, 10.86], [-4.95, -0.95, 14.18], [-4.95, 6.67, 15.85], [-4.95, -0.95, 17.51], [-4.95, 6.67, 20.72], [-4.95, -0.95, 22.39], [-4.95, 6.67, 24.05], [-5.0, -0.93, 27.38], [-5.0, 6.69, 29.04], [-5.01, -0.92, 30.69], [-6.59, -1.91, 7.54], [-8.24, -0.96, 9.2], [-6.59, -1.91, 10.86], [-8.25, -0.95, 14.18], [-6.6, -1.9, 15.85], [-8.25, -0.95, 17.51], [-6.6, -1.9, 20.72], [-8.25, -0.95, 22.39], [-6.6, -1.9, 24.05], [-8.3, -0.95, 27.36], [-6.66, -1.9, 29.04], [-8.31, -0.93, 30.69], [-8.24, 0.95, 7.54], [-1.65, 4.76, 9.2], [-8.24, 0.95, 10.86], [-1.65, 4.76, 14.18], [-8.25, 0.95, 15.85], [-1.65, 4.76, 17.51], [-8.25, 0.95, 20.72], [-1.65, 4.76, 22.39], [-8.25, 0.95, 24.05], [-1.7, 4.79, 27.36], [-8.28, 0.96, 29.0], [-1.7, 4.77, 30.6], [-1.64, 6.66, 7.54], [-3.3, 7.61, 9.2], [-1.65, 6.66, 10.86], [-3.3, 7.62, 14.18], [-1.65, 6.67, 15.85], [-3.3, 7.62, 17.51], [-1.65, 6.67, 20.72], [-3.3, 7.62, 22.39], [-1.65, 6.67, 24.05], [-3.36, 7.65, 27.37], [-1.69, 6.71, 29.02], [-3.34, 7.64, 30.7], [-6.6, 4.32, 56.46], [-5.49, 6.25, 55.85], [-2.84, -0.59, 55.58], [-4.39, 0.53, 55.29], [-8.4, 5.01, 55.02], [-5.55, -1.48, 54.24], [-7.08, 3.5, 53.16], [-5.91, 5.51, 52.44], [-4.94, 7.21, 51.84], [-4.88, -0.32, 52.11], [-8.89, 4.18, 51.35], [-7.7, 6.22, 50.74], [-4.24, 0.79, 49.72], [-6.37, 4.71, 49.0], [-5.39, 6.41, 48.39], [-5.36, -1.15, 48.67], [-2.75, -0.43, 47.87], [-8.17, 5.42, 47.26], [-4.71, -0.01, 46.24], [-6.84, 3.9, 45.52], [-5.86, 5.61, 44.91], [-5.82, -1.95, 45.19], [-4.87, 7.33, 44.39], [-8.63, 4.61, 43.78], [-5.17, -0.82, 42.76], [-4.0, 1.19, 42.03], [-6.32, 4.8, 41.43], [-7.94, 5.81, 41.7], [-5.33, 6.53, 40.91], [-2.5, -0.0, 40.3], [-5.64, -1.62, 39.28], [-4.47, 0.41, 38.54], [-6.77, 4.03, 37.98], [-8.42, 4.99, 38.26], [-5.78, 5.74, 37.5], [-2.95, -0.79, 36.82], [-7.74, 6.15, 35.76], [-4.91, -0.37, 34.95], [-2.23, 8.09, 34.49], [-8.91, 4.14, 34.84], [-6.2, 5.03, 34.2], [-5.07, 6.95, 33.47], [-3.3, 2.41, 56.46], [-2.19, 4.35, 55.85], [-1.19, 6.07, 55.58], [-2.74, 7.2, 55.29], [-5.1, 3.11, 55.02], [-3.9, 5.19, 54.24], [-3.78, 1.59, 53.16], [-2.61, 3.61, 52.44], [-1.64, 5.3, 51.84], [-3.23, 6.35, 52.11], [-5.59, 2.28, 51.35], [-4.4, 4.32, 50.74], [-2.59, 7.46, 49.72], [-3.07, 2.8, 49.0], [-2.1, 4.51, 48.39], [-3.71, 5.52, 48.67], [-9.35, 3.38, 47.87], [-4.87, 3.51, 47.26], [-3.06, 6.66, 46.24], [-3.54, 2.0, 45.52], [-2.56, 3.7, 44.91], [-4.18, 4.71, 45.19], [-1.57, 5.43, 44.39], [-5.33, 2.71, 43.78], [-3.52, 5.85, 42.76], [-2.35, 7.86, 42.03], [-3.03, 2.9, 41.43], [-4.64, 3.91, 41.7], [-2.03, 4.62, 40.91], [-9.1, 3.81, 40.3], [-3.99, 5.05, 39.28], [-2.82, 7.08, 38.56], [-3.48, 2.12, 37.97], [-5.12, 3.08, 38.25], [-2.48, 3.83, 37.5], [-1.31, 5.88, 36.88], [-4.46, 4.22, 35.76], [-3.28, 6.3, 35.02], [-7.18, 3.33, 34.47], [-5.63, 2.2, 34.71], [-2.88, 3.14, 34.19], [-1.76, 5.1, 33.59], [-8.25, -2.35, 56.46], [-7.14, -0.42, 55.85], [-6.14, 1.31, 55.58], [-7.69, 2.44, 55.29], [-1.81, 1.2, 55.02], [-8.85, 0.43, 54.24], [-2.13, 8.26, 53.16], [-7.56, -1.15, 52.44], [-6.59, 0.54, 51.84], [-8.18, 1.59, 52.11], [-2.29, 0.37, 51.35], [-1.1, 2.41, 50.74], [-7.54, 2.7, 49.72], [-8.02, -1.96, 49.0], [-7.04, -0.25, 48.39], [-8.66, 0.76, 48.67], [-6.05, 1.47, 47.87], [-1.57, 1.61, 47.26], [-8.01, 1.89, 46.24], [-0.24, 0.09, 45.52], [-7.51, -1.06, 44.91], [-0.88, 2.81, 45.19], [-6.52, 0.67, 44.39], [-2.03, 0.8, 43.78], [-8.47, 1.09, 42.76], [-7.3, 3.1, 42.03], [-7.97, -1.87, 41.43], [-1.34, 2.0, 41.7], [-6.98, -0.14, 40.91], [-5.8, 1.9, 40.3], [-0.69, 3.14, 39.28], [-7.76, 2.31, 38.56], [-0.17, 0.22, 37.98], [-1.82, 1.18, 38.25], [-7.43, -0.92, 37.5], [-6.25, 1.12, 36.82], [-1.16, 2.32, 35.76], [-8.2, 1.52, 35.0], [-3.88, 1.42, 34.44], [-2.33, 0.3, 34.72], [-7.83, -1.64, 34.21], [-6.73, 0.28, 33.47]], "relaxed_positions_A": [[-4.94, 0.95, 7.54], [-6.59, 1.9, 9.2], [-4.95, 0.95, 10.86], [-6.6, 1.9, 14.18], [-4.95, 0.95, 15.85], [-6.6, 1.9, 17.51], [-4.95, 0.95, 20.72], [-6.6, 1.9, 22.39], [-4.95, 0.95, 24.05], [-6.62, 1.94, 27.31], [-4.97, 0.99, 28.99], [-6.64, 1.94, 30.64], [-6.59, 3.8, 7.54], [-8.24, 4.76, 9.2], [-6.59, 3.8, 10.86], [-8.25, 4.76, 14.18], [-6.6, 3.81, 15.85], [-8.25, 4.76, 17.51], [-6.6, 3.81, 20.72], [-8.25, 4.76, 22.39], [-6.6, 3.81, 24.05], [-8.28, 4.79, 27.31], [-6.64, 3.85, 28.99], [-8.29, 4.79, 30.68], [-1.64, 0.95, 7.54], [-3.3, 1.9, 9.2], [-1.65, 0.95, 10.86], [-3.3, 1.9, 14.18], [-1.65, 0.95, 15.85], [-3.3, 1.9, 17.51], [-1.65, 0.95, 20.72], [-3.3, 1.9, 22.39], [-1.65, 0.95, 24.05], [-3.34, 1.92, 27.3], [-1.7, 0.99, 28.99], [-3.34, 1.93, 30.68], [-3.29, 3.8, 7.54], [-4.95, 4.76, 9.2], [-3.3, 3.8, 10.86], [-4.95, 4.76, 14.18], [-3.3, 3.81, 15.85], [-4.95, 4.76, 17.51], [-3.3, 3.81, 20.72], [-4.95, 4.76, 22.39], [-3.3, 3.81, 24.05], [-5.0, 4.79, 27.31], [-3.36, 3.81, 28.97], [-4.98, 4.78, 30.67], [-4.94, 6.66, 7.54], [-4.95, -0.96, 9.2], [-4.95, 6.66, 10.86], [-4.95, -0.95, 14.18], [-4.95, 6.67, 15.85], [-4.95, -0.95, 17.51], [-4.95, 6.67, 20.72], [-4.95, -0.95, 22.39], [-4.95, 6.67, 24.05], [-4.99, -0.93, 27.33], [-4.98, 6.68, 28.99], [-5.0, -0.92, 30.64], [-6.59, -1.91, 7.54], [-8.24, -0.96, 9.2], [-6.59, -1.91, 10.86], [-8.25, -0.95, 14.18], [-6.6, -1.9, 15.85], [-8.25, -0.95, 17.51], [-6.6, -1.9, 20.72], [-8.25, -0.95, 22.39], [-6.6, -1.9, 24.05], [-8.29, -0.94, 27.31], [-6.65, -1.89, 28.99], [-8.3, -0.93, 30.66], [-8.24, 0.95, 7.54], [-1.65, 4.76, 9.2], [-8.24, 0.95, 10.86], [-1.65, 4.76, 14.18], [-8.25, 0.95, 15.85], [-1.65, 4.76, 17.51], [-8.25, 0.95, 20.72], [-1.65, 4.76, 22.39], [-8.25, 0.95, 24.05], [-1.69, 4.79, 27.31], [-8.27, 0.96, 28.96], [-1.68, 4.77, 30.57], [-1.64, 6.66, 7.54], [-3.3, 7.61, 9.2], [-1.65, 6.66, 10.86], [-3.3, 7.62, 14.18], [-1.65, 6.67, 15.85], [-3.3, 7.62, 17.51], [-1.65, 6.67, 20.72], [-3.3, 7.62, 22.39], [-1.65, 6.67, 24.05], [-3.35, 7.65, 27.32], [-1.68, 6.71, 28.98], [-3.33, 7.65, 30.65], [-6.6, 4.31, 56.46], [-5.49, 6.25, 55.86], [-2.84, -0.6, 55.58], [-4.39, 0.53, 55.29], [-8.4, 5.01, 55.02], [-5.55, -1.48, 54.25], [-7.08, 3.49, 53.16], [-5.91, 5.51, 52.45], [-4.94, 7.2, 51.84], [-4.88, -0.32, 52.11], [-8.89, 4.18, 51.36], [-7.7, 6.22, 50.75], [-4.24, 0.79, 49.72], [-6.37, 4.7, 49.0], [-5.39, 6.41, 48.39], [-5.36, -1.15, 48.67], [-2.75, -0.44, 47.88], [-8.16, 5.41, 47.27], [-4.71, -0.02, 46.24], [-6.84, 3.9, 45.52], [-5.86, 5.6, 44.91], [-5.82, -1.96, 45.19], [-4.87, 7.33, 44.4], [-8.63, 4.61, 43.79], [-5.17, -0.82, 42.76], [-4.0, 1.19, 42.04], [-6.32, 4.8, 41.43], [-7.94, 5.81, 41.71], [-5.33, 6.52, 40.92], [-2.5, -0.01, 40.31], [-5.64, -1.63, 39.28], [-4.46, 0.4, 38.55], [-6.77, 4.02, 37.97], [-8.41, 4.99, 38.27], [-5.78, 5.74, 37.49], [-2.95, -0.8, 36.86], [-7.75, 6.13, 35.77], [-4.91, -0.39, 34.96], [-2.23, 8.07, 34.48], [-8.9, 4.14, 34.83], [-6.2, 5.03, 34.17], [-5.07, 6.95, 33.51], [-3.3, 2.41, 56.46], [-2.19, 4.34, 55.86], [-1.19, 6.07, 55.58], [-2.74, 7.2, 55.29], [-5.1, 3.1, 55.02], [-3.9, 5.19, 54.25], [-3.78, 1.59, 53.16], [-2.61, 3.6, 52.45], [-1.64, 5.3, 51.84], [-3.23, 6.34, 52.11], [-5.59, 2.27, 51.36], [-4.4, 4.31, 50.75], [-2.59, 7.46, 49.72], [-3.07, 2.8, 49.0], [-2.09, 4.5, 48.39], [-3.71, 5.52, 48.67], [-9.35, 3.37, 47.88], [-4.87, 3.51, 47.27], [-3.06, 6.65, 46.24], [-3.54, 1.99, 45.52], [-2.56, 3.7, 44.91], [-4.17, 4.71, 45.19], [-1.57, 5.42, 44.4], [-5.33, 2.7, 43.79], [-3.52, 5.85, 42.76], [-2.35, 7.86, 42.04], [-3.02, 2.89, 41.43], [-4.64, 3.91, 41.71], [-2.03, 4.62, 40.92], [-9.09, 3.8, 40.31], [-3.99, 5.04, 39.28], [-2.81, 7.07, 38.56], [-3.47, 2.12, 37.96], [-5.11, 3.09, 38.26], [-2.48, 3.84, 37.48], [-1.3, 5.88, 36.9], [-4.47, 4.22, 35.77], [-3.28, 6.29, 35.02], [-7.18, 3.31, 34.47], [-5.61, 2.22, 34.76], [-2.89, 3.13, 34.17], [-1.77, 5.08, 33.62], [-8.25, -2.35, 56.46], [-7.14, -0.42, 55.86], [-6.14, 1.31, 55.58], [-7.69, 2.43, 55.29], [-1.8, 1.2, 55.02], [-8.85, 0.43, 54.25], [-2.13, 8.25, 53.16], [-7.56, -1.16, 52.45], [-6.59, 0.53, 51.84], [-8.18, 1.58, 52.11], [-2.29, 0.37, 51.36], [-1.1, 2.41, 50.75], [-7.54, 2.69, 49.72], [-8.02, -1.96, 49.0], [-7.04, -0.26, 48.39], [-8.66, 0.75, 48.67], [-6.05, 1.47, 47.88], [-1.57, 1.6, 47.27], [-8.01, 1.89, 46.24], [-0.24, 0.09, 45.52], [-7.51, -1.06, 44.91], [-0.87, 2.81, 45.19], [-6.52, 0.66, 44.4], [-2.03, 0.8, 43.79], [-8.47, 1.08, 42.76], [-7.3, 3.09, 42.04], [-7.97, -1.87, 41.43], [-1.34, 2.0, 41.71], [-6.98, -0.14, 40.92], [-5.8, 1.9, 40.31], [-0.69, 3.14, 39.28], [-7.76, 2.31, 38.56], [-0.17, 0.21, 37.97], [-1.81, 1.18, 38.26], [-7.43, -0.92, 37.49], [-6.26, 1.11, 36.86], [-1.16, 2.31, 35.77], [-8.2, 1.51, 35.01], [-3.88, 1.4, 34.44], [-2.31, 0.32, 34.76], [-7.83, -1.64, 34.18], [-6.73, 0.28, 33.52]], "largest_force_eV_per_A": 0.016}, "notes_on_the_results": {"warnings": ["The slab of Sr₂PdO₃ carries a field, by which its levels are put 0.45 eV higher at the interface than in its middle. The values are less sure for that.", "The joined cell has next to no gap in r²SCAN, so the offsets depend on how the states there are filled."]}, "run_times": ["structure search with the learned potential PET-MAD and D3 (222 atoms): 319 s on 16 vCPUs (AMD EPYC).", "r²SCAN+rVV10 potentials and edges of a bulk crystal in our DFT code, 2 runs (6 atoms): 5 to 6 s each on 16 vCPUs (AMD EPYC).", "HSE06 band edges of a bulk crystal in our DFT code, 2 runs (6 atoms): 12 to 15 s each on 16 vCPUs (AMD EPYC).", "r²SCAN+rVV10 relaxation of a slab in our DFT code, 3 runs (96 to 222 atoms): 107 to 841 s each on 16 vCPUs (AMD EPYC, Intel Xeon).", "r²SCAN+rVV10 single point of a slab in our DFT code (222 atoms): 574 s on 60 vCPUs (AMD EPYC).", "r²SCAN+rVV10 single point of a slab in our DFT code, 2 runs (96 to 126 atoms): 154 to 206 s each on 16 vCPUs (AMD EPYC)."]}